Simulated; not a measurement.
{"formula": "Y2ZnBi4", "space_group": "P-4m2", "property": "plasma frequency and Fermi velocity", "method": {"name": "r²SCAN+rVV10", "program": "The DFT code and BoltzTraP2 26.3.1", "known_error": "In our tests on 28 metals, its plasma frequencies missed the measured ones by 13% in the median and were mostly too high, most of all in the magnets Fe and FeSn, at 1.7 and 2.6 times the measured."}, "notes": ["BoltzTraP2 interpolated the bands from 1680 irreducible k-points. The sums over the Fermi surface are at 300 K, without spin–orbit coupling. The plasma frequency is Drude's, unscreened. All electrons are taken to have one mean free path λ, which isn't calculated. Correlations that make electrons heavier are left out."], "structure": {"cell": {"a": 4.481, "c": 9.77}, "sites": [["Y", "2g", 0, 0.5, 0.2434], ["Zn", "1a", 0, 0, 0], ["Bi", "1c", 0.5, 0.5, 0.5], ["Bi", "1d", 0, 0, 0.5], ["Bi", "2g", 0, 0.5, 0.8396]], "relaxed_in": "r²SCAN+rVV10", "starting_structure": "a guess, made by putting other elements into another crystal's structure, and relaxing or resizing it with learned potentials"}, "values": {"plasma_frequency_eV": 4.88, "rms_fermi_velocity_1e5_m_per_s": 9.99, "resistivity_times_mean_free_path_1e-16_ohm_m2": 22.2, "lowest_plasma_frequency_eV": 2.78, "highest_plasma_frequency_eV": 5.64, "resistivity_times_mean_free_path_along_best_axis_1e-16_ohm_m2": 17.3, "resistivity_times_mean_free_path_along_worst_axis_1e-16_ohm_m2": 50.7}, "ground_state": {"method": "r²SCAN+rVV10", "program": "dft", "energy_above_hull_meV_per_atom": 69, "magnetic_order": "none"}, "notes_on_the_results": {"notes": ["The plasma frequency is 5.64 eV in the ab plane and 2.78 along c, with a root mean square of 4.88. On their own k-mesh, these sums have 0.26 states per eV and atom at the Fermi level.", "The resistivity times λ is 17.3 × 10⁻¹⁶ Ω m² in the ab plane and 50.7 along c, with a harmonic mean of 22.2."]}, "run_times": {"this_property": ["r²SCAN+rVV10 single point with band energies (7 atoms, 216 k-points, bands at 50 k-points): 20 s on 4 vCPUs (AMD EPYC).", "r²SCAN+rVV10 single point with band energies, 8 runs (7 atoms, 216 k-points): from 12 s (bands at 115 k-points) to 47 s (bands at 1,680 k-points) on 16 vCPUs (AMD EPYC), summing to 3.3 min.", "BoltzTraP2, band interpolation and Boltzmann transport, 5 runs (7 atoms, 5 bands): from 6 s (115 irreducible k-points) to 21 s (1,680 irreducible k-points) on 4 vCPUs (AMD EPYC), summing to 51 s.", "Together these used 57 vCPU-minutes."]}}